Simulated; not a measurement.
{"reaction": "SiH2(CH3)(N(CH3)2) + SiH4 → SiH3N(CH3)2 + SiH3CH3", "what": "Exchange of ligands in the gas: CH3 on Si changes places with H on the Si of SiH4.", "about": "One reaction of two uncharged molecules in the gas. The first is a precursor for atomic layer or chemical vapour deposition, a fragment of one or the product of its earlier exchanges, and the other a co-reactant, etchant, by-product or radical that it may meet. Such reactions run where doses overlap, and are only analogues of those on a surface. The reaction was listed by rule, so the same pair may react faster in another way, and its molecules may never have been made. Each is taken as a monomer, though some, such as BH3 and many of Al's, dimerise. Formulas show which atoms are joined, and no multiple bonds.", "method": {"program": "PySCF 2.15.1, in Gaussian basis sets with density fitting. Elements beyond Kr have scalar-relativistic core potentials, and lighter ones no relativity.", "search": "The learned potential OrbMol-v2 searched each molecule's shapes, conformers and spins. It sought the path from random guesses with the bonds half made, and by drawing the free molecules together, and followed each saddle down on both sides. Isomers of one complex are taken to interconvert freely.", "structures": "The lowest few forms of each molecule and the lowest path's saddles were relaxed in ωB97X-D3(BJ), in def2-TZVP with def2-SVP on C and H. So were that path's intermediates, and the reactants' complex and the deepest one where the potential binds them by over 34 kJ/mol, in one whole spin. That functional also gave the harmonic vibrations (by finite differences), the dipoles, the Mayer bond orders and the Hirshfeld charges, whose free atoms are spherical, spin-restricted Hartree–Fock ones.", "energies": "Single points on those structures in def2-TZVPD, with no counterpoise correction. ωB97M-V is the main method, and each molecule has the spin that is lowest in it. Open shells are unrestricted, and so is a singlet saddle, pair's complex or molecule with a partly filled d shell, where ωB97X-D3(BJ) finds that lower. Those states were tested for stability only in that functional, from which the others start. The d⁰ molecules of Cr, Ru and Os were tested too, unless a doubt says otherwise, but are taken as open shells only where all four functionals prefer that by 8 kJ/mol or more, since exact exchange favours it. Other singlet molecules are restricted and untested. r²SCAN has no exact exchange, and usually puts barriers too low. Spin–orbit coupling is left out, but for the levels of free O, OH and halogen atoms, which are from separate first-order PBE0 runs in our DFT code.", "CCSD(T)": "On restricted Hartree–Fock orbitals with a frozen core, in def2-TZVPP, plus MP2's change on going to def2-QZVPP. It isn't extrapolated to a complete basis. Transition metals' outer s and p shells, and the d shells of Ga to Br and In to I, are correlated in these valence bases with no counterpoise correction, which overbinds their saddles and complexes (by up to 26 kJ/mol, or 39%, in a few tests in MP2).", "thermal_terms": "Ideal gases at 1 bar, of rigid rotors with unscaled harmonic vibrations, each in one conformer. The entropy of modes under about 100 cm⁻¹ is damped by Grimme's formula. All the methods share these terms.", "rates": "Transition-state theory from the free reactants over each saddle, with Eckart's tunnelling. That is in series with their meeting, as hard spheres 5 Å across, and with the products' parting, by detailed balance with such a meeting (or for a single product, with its falling apart at kT/h). They're forward rates, in the limit of high pressure, with any complex in a steady state. An error of 10 kJ/mol changes one eightfold at 300 °C. The shared entropies' error can be tenfold too, and isn't in the spread."}, "known_errors": ["Against measurements on small molecules, ωB97M-V missed three of our five marks. Its reaction enthalpies are off by 7 kJ/mol on average (8%) in 27 cases with no transition metal, which passed, and by 20 (24%) in 14 with one, which missed. Its 16 rates of abstraction are off threefold on average, which passed. Its 12 other rates are off twentyfold, and their changes between like cases by 106%, which missed. The worst are its only two of transition metals: Ti(NMe2)4 with NH3 is ten million times too slow, for no known reason, and Fe(CO)4 with H2, which changes spin, 20,000 times too fast. Its 20 activation energies are off by 7 kJ/mol (42%), which missed. In that order CCSD(T), which lacks that Ti case, is off by 6%, 16%, elevenfold, eightfold and 21%. Four more cases have no calculated rate. Nearly all the rates are of silanes and germanes, and none is of Mo, W, Ru, Rh or Ir, nor of an exchange between centres, a silylation, an addition to an oxo or a transfer of O.", "In 47 random cases with a rate, most of them small, a separate search from other random starts gave one over ten times higher in 1 (2%), by 300,000 times, and over ten times lower in 2.", "DFT refines only the potential's lowest saddle for a stage, unless that fails. "], "molecules": {"SiH2(CH3)(N(CH3)2)": {"spin": "singlet", "reacting_bonds": ["Si–C 1.87 Å, order 1.10"], "charges_e": ["Si +0.36"], "dipole_D": 1.14, "symmetry_number": 1}, "SiH4": {"spin": "singlet", "reacting_bonds": ["Si–H 1.48 Å, order 0.96"], "charges_e": ["Si +0.29"], "dipole_D": 0.0, "symmetry_number": 12}, "SiH3N(CH3)2": {"spin": "singlet", "reacting_bonds": ["Si–H 1.49 Å, order 0.95"], "charges_e": ["Si +0.34"], "dipole_D": 1.06, "symmetry_number": 1}, "SiH3CH3": {"spin": "singlet", "reacting_bonds": ["Si–C 1.87 Å, order 1.10"], "charges_e": ["Si +0.31"], "dipole_D": 0.83, "symmetry_number": 3}}, "reaction_enthalpy_at_298_K_kJ_mol": {"ωB97M-V": 6.6, "PW6B95-D3(BJ)": 5.5, "PBE0-D3(BJ)": 6.0, "r²SCAN-D4": 6.2, "CCSD(T)": 6.5, "range": "1.1 kJ/mol, of values near zero", "signs": "agree"}, "of_which_zero_point_kJ_mol": 2.5, "reaction_entropy_at_298_K_J_mol_K": 17.1, "ωB97M-V_reaction_free_energy_at_1_bar_kJ_mol": {"100 °C": -0.2, "200 °C": -2.4, "300 °C": -4.6, "400 °C": -7.0}, "paths": [{"whole_spin": "singlet", "tries": 144, "path": "The lowest found. A lower one may exist.", "stages": [{"saddle_between": "the reactants' complex and the products' complex, by descents on the potential, whose saddle is like this one", "imaginary_mode_cm-1": "482i", "enthalpy_over_the_free_reactants_at_298_K_kJ_mol": {"ωB97M-V": 258.9, "PW6B95-D3(BJ)": 243.1, "PBE0-D3(BJ)": 240.0, "r²SCAN-D4": 244.4, "CCSD(T)": 264.8, "range": "24.8 kJ/mol, 10% of their mean size", "signs": "agree"}, "of_which_zero_point_kJ_mol": 14.5, "entropy_at_298_K_J_mol_K": -167.8, "parting": ["Si–C 2.14 Å, order 0.56", "Si–H 1.66 Å, order 0.43"], "forming": ["Si–H 1.67 Å, order 0.41", "Si–C 2.15 Å, order 0.57"], "other_bonds_between_the_two": ["Si–Si 2.58 Å, order 0.31"], "charge_on_the_first_reactants_atoms_e": 0.07, "structure_Å": "C 0.00 0.00 0.00; H -0.18 -1.01 0.41; H -0.94 0.56 0.00; H 0.29 -0.22 -1.04; Si 1.62 1.38 -0.25; H 2.56 0.60 -1.09; H 0.69 2.04 -1.23; N 2.07 2.82 0.57; C 1.50 4.12 0.26; H 1.08 4.59 1.16; H 0.69 4.01 -0.48; H 2.25 4.81 -0.17; C 3.14 2.92 1.55; H 3.52 1.92 1.81; H 2.79 3.40 2.48; H 3.99 3.51 1.15; Si 0.92 0.19 1.93; H -0.51 0.11 2.40; H 2.27 0.55 1.04; H 1.49 -1.16 2.18; H 1.43 1.22 2.88"}]}], "rates": {"°C": [100, 200, 300, 400], "log10_rate_constant_cm3_per_molecule_and_s": {"ωB97M-V": [-51.3, -43.5, -38.3, -34.7], "PW6B95-D3(BJ)": [-49.1, -41.7, -36.9, -33.5], "PBE0-D3(BJ)": [-48.7, -41.4, -36.6, -33.2], "r²SCAN-D4": [-49.3, -41.9, -37.0, -33.6], "CCSD(T)": [-52.2, -44.1, -38.9, -35.2], "range": [3.5, 2.7, 2.3, 2.0]}, "ωB97M-V_log10_chance_per_collision": [-42.0, -34.2, -29.1, -25.5], "ωB97M-V_limited_at_300_°C_by": "a saddle", "ωB97M-V_tunnelling_factor_at_the_highest_saddle": [1.2, 1.1, 1.1, 1.0]}, "run_times": ["search over shapes, conformers and spins, with the learned potential OrbMol-v2, 4 runs (5 to 16 atoms): 13 to 32 s each on 4 vCPUs (AMD EPYC, Intel Xeon).", "ωB97X-D3(BJ) relaxations and vibrations, and single points in four functionals, in PySCF (16 atoms): 295 s on 8 vCPUs (AMD EPYC).", "ωB97X-D3(BJ) relaxations and vibrations, and single points in four functionals, in PySCF, 3 runs (5 to 13 atoms): 24 to 245 s each on 4 vCPUs (AMD EPYC).", "search for a reaction's path, with the learned potential OrbMol-v2, 2 runs (21 atoms): 1,057 to 1,197 s each on 16 vCPUs (AMD EPYC).", "ωB97X-D3(BJ) saddle search and vibrations, and single points in four functionals, in PySCF (21 atoms): 960 s on 8 vCPUs (AMD EPYC).", "CCSD(T) in a triple-zeta basis, and MP2 in that and a quadruple-zeta one, in PySCF, 2 runs (16 to 21 atoms): 469 to 2,244 s each on 16 vCPUs (AMD EPYC).", "CCSD(T) in a triple-zeta basis, and MP2 in that and a quadruple-zeta one, in PySCF, 2 runs (5 to 8 atoms): 38 to 39 s each on 4 vCPUs (AMD EPYC).", "CCSD(T) in a triple-zeta basis, and MP2 in that and a quadruple-zeta one, in PySCF (13 atoms): 349 s on 8 vCPUs (AMD EPYC)."]}